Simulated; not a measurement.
{"formula": "Ac(HF)(BF4)2F", "space_group": "P2_1/m", "property": "Bader charges", "method": {"name": "r²SCAN, with Bader's analysis of the density", "program": "our DFT code", "known_error": "In our tests on over 100 crystals, our DFT code's and VASP's mean charges of an element differed by 0.01 e in the median, and by about 0.3 e at most, in perchlorates, where our DFT code's match a calculation with all the electrons."}, "notes": ["Sites are numbered by element in the order of the structure's list, and are given only where an element's atoms differ by 0.05 e or more.", "A Bader charge is not an oxidation state: in a salt it's usually smaller, and in an alloy it also counts how the atoms share the space.", "Our own script averages the atoms' charges, and gives any maximum of the density on a bond between two like atoms of a non-metal or metalloid to those atoms.", "The values leave out spin–orbit coupling.", "The remaining notes are on the crystal's structure and ground state.", "The gap of a halide in r²SCAN is typically 25 to 35% too narrow, by our tests."], "values": {"mean_charges_e": {"Ac": 2.58, "B": 2.53, "H": 0.77, "F": -0.84}, "charges_of_unlike_sites_e": {"F1": -0.81, "F2": -0.85, "F3": -0.85, "F4": -0.85, "F5": -0.83, "F6": -0.78, "F7": -0.85, "F8": -0.85}, "mean_basin_volumes_Å3": {"Ac": 20.6, "B": 1.0, "H": 1.0, "F": 15.9}}, "structure": {"cell": {"a": 7.436, "b": 6.179, "c": 8.927, "beta": 112.6}, "sites": [["Ac", "2e", 0.2385, 0.25, 0.1603], ["B", "2e", 0.4226, 0.25, 0.8088], ["B", "2e", 0.7403, 0.25, 0.5488], ["H", "2e", 0.9474, 0.25, 0.3734], ["F", "2a", 0, 0, 0], ["F", "2e", 0.2868, 0.25, 0.8847], ["F", "2e", 0.3326, 0.25, 0.6444], ["F", "2e", 0.5872, 0.25, 0.3964], ["F", "2e", 0.9183, 0.25, 0.5302], ["F", "2e", 0.9589, 0.25, 0.2697], ["F", "4f", 0.2723, 0.5653, 0.3647], ["F", "4f", 0.4569, 0.5652, 0.1356]], "relaxed_in": "r²SCAN", "starting_structure": "a guess, made by putting other elements into another crystal's structure, and relaxing or resizing it with learned potentials"}, "ground_state": {"method": "r²SCAN", "program": "our DFT code", "energy_above_hull_meV_per_atom": 0, "magnetic_order": "none"}, "notes_on_the_results": {"notes": ["The basins leave out 3% of the cell, where the density is under 0.001 electrons per bohr³."]}, "run_times": {"this_property": ["Our DFT code, r²SCAN single point with Bader charges (28 atoms, 96 k-points): 57 s on 16 vCPUs (Intel Xeon)."]}}